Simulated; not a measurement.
{"title": "N dissolved in IrAl, between its sites and at its vacancies", "series": ["Light impurities in IrAl, at Al vacancies", "Light impurities in IrAl, at Ir vacancies", "Light impurities in IrAl, between the sites", "N in intermetallic compounds, at vacancies", "N in intermetallic compounds, between the sites"], "method": "Plane-wave PAW DFT in VASP 6.6.1, in a neutral periodic cell of the ideal crystal, of fixed size, with no spin–orbit coupling. The supercells have no spin, though PBEsol tested the guest's main structures for a moment. The learned potentials PET-OMat-S 1.0 and PET-MAD-S 1.6 proposed structures and shaped the optimiser's steps, and give none of the values. r²SCAN relaxed them with quicker settings: a coarse 2×2×2 k-mesh, a smearing of 0.2 eV, a cutoff of 400 eV, and softer PAW datasets, some with fewer semicore shells. Those also gave the guest's force constants, by central differences with the host held still. Its final energies are single points at 500 eV, with the recommended or harder datasets, on a 5×5×5 mesh in the coarse mesh's density (Harris's energy), extrapolated from a smearing of 0.1 eV to none. For those each structure was given any symmetry that it had within 0.1 Å, and stretched to those datasets' lattice, which was relaxed at 800 eV. r²SCAN+rVV10, PBEsol and RPBE gave single points at those structures on the coarse mesh, stretched to each one's own lattice (for r²SCAN+rVV10 only to first order, by the pressure), and take r²SCAN's correction for the mesh and its force constants. Each relaxed its own gases and elements.", "search": "Each potential relaxed the guest from starts all over the crystal and within 2.8 Å of each vacancy, and shook the lowest forms. Forms with a neighbour of another element in the vacancy, and the guest at that neighbour's site, were also sought. r²SCAN screened the unlike low ones by single points, and relaxed the likeliest. A lower form can be missed, and the guest meets no other defect or guest. Twenty random cases were searched again, harder and from another seed but with the same potentials. They gave no lower interstitial, and one trap that was 0.04 eV lower. ", "definitions": "A solution energy is that of putting one guest atom in the crystal, in the lowest form found, and is positive where that costs energy. It's static unless it has the zero-point energies, of the guest and the gas alone. At a vacancy the guest may take the empty site or lie beside it, and the removed atom joins its own pure element (face-centred cubic Al; face-centred cubic Ir), so those energies are lower in a crystal that is poor in that element, and the sites are not for one equilibrium. A binding energy is that gained when an interstitial guest meets a vacancy that is already there. A solubility is the guests per host atom in equilibrium with 1 bar of each named gas, for an ideal gas and guests that don't meet. Above about −2 it only says how far the guest's activity must fall for the solution to be dilute, and any compound that the guest forms with the host would cap it. Values at a temperature count the guest's own harmonic vibrations and its equivalent places, but not the host's vibrations, expansion, melting or changes of phase, which can be worth a decade or two. A relaxation volume is the defect's swelling of the crystal at a fixed shape: the rise in the cell's pressure times its volume, over the bulk modulus for an even scaling of the perfect crystal. A free crystal's can differ much where the crystal is anisotropic or its atoms shift under pressure, and a small one even in sign. The strain energy is roughly what the even swelling would release, and hasn't been taken off.", "known_errors": "We found no sound measurement for this sort of guest and host, so these values are unchecked. In tests, a still finer mesh moved solution and binding energies by up to 0.07 eV (6%) in eight cases, harder datasets at 600 eV by up to 0.04 eV (1%) in six, and a self-consistent density moved five solution energies by up to 0.03 eV (1%). Seventeen metals' vacancies were within 3% of a second program's. The fine mesh's own correction can be 0.6 eV (20 to 60%), so the other methods, which borrow it, aren't wholly independent. The cell's size wasn't tested. Relaxation volumes come from the coarse mesh, and were up to 12% off for five interstitials, and probably about 20% for copper's vacancy, though one doubtful test gave 50%.", "doubts": ["Some of these results are doubtful; see the notes after them."], "host": {"name": "IrAl", "structure": "CsCl type", "space_group": "Pm-3m (221)", "r²SCAN lattice constants, Å": [2.994, 2.994, 2.994], "r²SCAN bulk modulus, under a uniform stretch with no relaxation, GPa": 253, "supercell": "108 sites, about 13 Å or more from their images", "formation energy, eV per atom": {"r²SCAN": -1.07, "r²SCAN+rVV10": -1.06, "PBEsol": -0.94, "RPBE": -0.94}, "r²SCAN mean Bader charges, e": {"Ir": -2.25, "Al": 2.25}}, "forms": {"as an interstitial": {"solution energy, eV": {"from N₂ gas": {"static": {"r²SCAN": 3.35, "r²SCAN+rVV10": 3.26, "PBEsol": 2.94, "RPBE": 3.34}, "with zero-point energies": {"r²SCAN": 3.38, "r²SCAN+rVV10": 3.28, "PBEsol": 2.97, "RPBE": 3.39}}, "from NH₃, leaving H₂": {"static": {"r²SCAN": 4.35, "r²SCAN+rVV10": 4.25, "PBEsol": 4.17, "RPBE": 4.16}, "with zero-point energies": {"r²SCAN": 3.93, "r²SCAN+rVV10": 3.83, "PBEsol": 3.77, "RPBE": 3.77}}}, "agreement": "r²SCAN, r²SCAN+rVV10, PBEsol and RPBE put the static solution energy from N₂ gas from 2.94 to 3.35 eV, a spread of 12% of r²SCAN's value.", "log₁₀ of the solubility in this form": {"under N₂": {"100 °C": {"r²SCAN": -49.1, "r²SCAN+rVV10": -47.8, "PBEsol": -43.6, "RPBE": -49.1}, "400 °C": {"r²SCAN": -28.9, "r²SCAN+rVV10": -28.1, "PBEsol": -25.8, "RPBE": -28.9}, "800 °C": {"r²SCAN": -19.4, "r²SCAN+rVV10": -18.9, "PBEsol": -17.5, "RPBE": -19.4}}, "under NH₃ and H₂": {"100 °C": {"r²SCAN": -52.4, "r²SCAN+rVV10": -51.1, "PBEsol": -50.1, "RPBE": -50.2}, "400 °C": {"r²SCAN": -28.1, "r²SCAN+rVV10": -27.4, "PBEsol": -26.9, "RPBE": -26.9}, "800 °C": {"r²SCAN": -16.7, "r²SCAN+rVV10": -16.2, "PBEsol": -15.9, "RPBE": -15.9}}}, "r²SCAN's lowest form": {"note": "This is the lowest form only without vibrations. With zero-point energies one whose nearest atoms are 4 Al and 2 Ir lies 0.01 eV under it, and the values with vibrations count that one.", "form": "The guest lies 1.57 Å from the nearest site, which is one of Ir.", "guest's nearest atoms' distances, Å": {"Al": [1.85, 1.85, 2.39, 2.39], "Ir": [1.97, 1.97]}, "guest's Bader charge, e": -1.79, "guest's Bader volume, Å³": 10.0, "quanta of the guest's vibrations, meV": [56, 71, 107], "relaxation volume, Å³": 10.9, "strain energy of the fixed cell, eV": 0.06, "atoms around the guest (x y z from it, Å)": "Al -1.06 0.00 -1.52; Al -1.06 0.00 1.52; Ir 0.55 1.89 0.00; Ir 0.55 -1.89 0.00; Al 1.91 0.00 -1.44; Al 1.91 0.00 1.44; Ir -2.53 -1.58 0.00; Ir -2.53 1.58 0.00; Ir 0.49 -1.53 2.97; Ir 0.49 1.53 -2.97; Ir 0.49 -1.53 -2.97; Ir 0.49 1.53 2.97"}, "other low forms": [{"static energy over that form, eV": {"r²SCAN": 0.01, "r²SCAN+rVV10": 0.0, "PBEsol": 0.01, "RPBE": 0.04}, "in r²SCAN": {"form": "The guest lies 1.5 Å from the nearest site, which is one of Ir.", "guest's nearest atoms' distances, Å": {"Al": [1.92, 2.01, 2.01, 2.14], "Ir": [1.97, 1.97]}, "guest's Bader charge, e": -2.0, "guest's Bader volume, Å³": 10.4, "quanta of the guest's vibrations, meV": [35, 44, 115], "relaxation volume, Å³": 10.4, "strain energy of the fixed cell, eV": 0.06, "atoms around the guest (x y z from it, Å)": "Al 1.36 0.00 1.36; Ir -0.13 -1.96 -0.13; Ir -0.13 1.96 -0.13; Al -1.51 0.00 1.32; Al 1.32 0.00 -1.51; Al -1.51 0.00 -1.51; Ir -0.11 1.54 2.87; Ir -0.11 -1.54 2.87; Ir 2.87 1.54 -0.11; Ir 2.87 -1.54 -0.11; Ir -3.07 1.53 -0.11; Ir -3.07 -1.53 -0.11; Ir -0.11 1.53 -3.07; Ir -0.11 -1.53 -3.07"}}]}, "at the Al vacancy": {"lone vacancy's formation energy, eV": {"r²SCAN": 1.42, "r²SCAN+rVV10": 1.49, "PBEsol": 1.56, "RPBE": 1.27}, "solution energy, with the making of the vacancy, eV": {"from N₂ gas": {"static": {"r²SCAN": 4.59, "r²SCAN+rVV10": 4.59, "PBEsol": 4.4, "RPBE": 4.51}, "with zero-point energies": {"r²SCAN": 4.63, "r²SCAN+rVV10": 4.63, "PBEsol": 4.44, "RPBE": 4.56}}, "from NH₃, leaving H₂": {"static": {"r²SCAN": 5.58, "r²SCAN+rVV10": 5.59, "PBEsol": 5.63, "RPBE": 5.33}, "with zero-point energies": {"r²SCAN": 5.18, "r²SCAN+rVV10": 5.18, "PBEsol": 5.24, "RPBE": 4.94}}}, "binding energy, eV": {"static": {"r²SCAN": 0.18, "r²SCAN+rVV10": 0.16, "PBEsol": 0.1, "RPBE": 0.1}, "with zero-point energies": {"r²SCAN": 0.16, "r²SCAN+rVV10": 0.14, "PBEsol": 0.09, "RPBE": 0.1}}, "agreement": "r²SCAN, r²SCAN+rVV10, PBEsol and RPBE put the static binding energy from 0.10 to 0.18 eV, a spread of 44% of r²SCAN's value.", "log₁₀ of the vacancies per host atom that would trap half of the guests": {"100 °C": {"r²SCAN": -2.5, "r²SCAN+rVV10": -2.2, "PBEsol": -1.5, "RPBE": -1.6}, "400 °C": {"r²SCAN": -1.5, "r²SCAN+rVV10": -1.3, "PBEsol": -0.9, "RPBE": -1.0}, "800 °C": {"r²SCAN": -1.0, "r²SCAN+rVV10": -0.9, "PBEsol": -0.6, "RPBE": -0.7}}, "in r²SCAN": {"form": "The guest lies 1.53 Å from the nearest site, which is one of Ir. Site with no atom of its own within 0.7 Å: Al (2.4 Å from the guest).", "guest's nearest atoms' distances, Å": {"Al": [1.85, 1.95, 1.95], "Ir": [1.95, 1.95]}, "guest's Bader charge, e": -1.84, "guest's Bader volume, Å³": 10.6, "quanta of the guest's vibrations, meV": [50, 71, 114], "relaxation volume, Å³": 4.5, "strain energy of the fixed cell, eV": 0.01, "atoms around the guest (x y z from it, Å)": "Al 1.31 1.31 0.00; Ir -0.26 -0.26 1.92; Ir -0.26 -0.26 -1.92; Al 1.10 -1.62 0.00; Al -1.62 1.10 0.00; Ir 2.75 -0.24 -1.55; Ir -0.24 2.75 -1.55; Ir 2.75 -0.24 1.55; Ir -0.24 2.75 1.55"}}, "at the Ir vacancy": {"lone vacancy's formation energy, eV": {"r²SCAN": 0.67, "r²SCAN+rVV10": 0.73, "PBEsol": 0.66, "RPBE": 0.59}, "solution energy, with the making of the vacancy, eV": {"from N₂ gas": {"static": {"r²SCAN": 1.52, "r²SCAN+rVV10": 1.44, "PBEsol": 1.3, "RPBE": 1.76}, "with zero-point energies": {"r²SCAN": 1.55, "r²SCAN+rVV10": 1.47, "PBEsol": 1.33, "RPBE": 1.79}}, "from NH₃, leaving H₂": {"static": {"r²SCAN": 2.52, "r²SCAN+rVV10": 2.44, "PBEsol": 2.53, "RPBE": 2.58}, "with zero-point energies": {"r²SCAN": 2.1, "r²SCAN+rVV10": 2.03, "PBEsol": 2.12, "RPBE": 2.18}}}, "binding energy, eV": {"static": {"r²SCAN": 2.5, "r²SCAN+rVV10": 2.54, "PBEsol": 2.3, "RPBE": 2.18}, "with zero-point energies": {"r²SCAN": 2.5, "r²SCAN+rVV10": 2.53, "PBEsol": 2.3, "RPBE": 2.19}}, "agreement": "r²SCAN, r²SCAN+rVV10, PBEsol and RPBE put the static binding energy from 2.18 to 2.54 eV, a spread of 14% of r²SCAN's value.", "log₁₀ of the vacancies per host atom that would trap half of the guests": {"100 °C": {"r²SCAN": -33.7, "r²SCAN+rVV10": -34.2, "PBEsol": -31.0, "RPBE": -29.5}, "400 °C": {"r²SCAN": -18.6, "r²SCAN+rVV10": -18.9, "PBEsol": -17.1, "RPBE": -16.3}, "800 °C": {"r²SCAN": -11.6, "r²SCAN+rVV10": -11.8, "PBEsol": -10.7, "RPBE": -10.2}}, "in r²SCAN": {"form": "The guest lies 1.2 Å from the nearest site, which is one of Ir. Site with no atom of its own within 0.7 Å: Ir (1.2 Å from the guest).", "guest's nearest atoms' distances, Å": {"Al": [1.94, 1.94, 1.94, 1.94], "Ir": [2.08]}, "guest's Bader charge, e": -2.12, "guest's Bader volume, Å³": 12.5, "quanta of the guest's vibrations, meV": [69, 72, 72], "relaxation volume, Å³": -1.9, "strain energy of the fixed cell, eV": 0.0, "atoms around the guest (x y z from it, Å)": "Al -1.37 1.37 0.15; Al 1.37 -1.37 0.15; Al -1.37 -1.37 0.15; Al 1.37 1.37 0.15; Ir 0.00 0.00 2.08; Ir -3.06 0.00 -1.24; Ir 0.00 -3.06 -1.24; Ir 3.06 0.00 -1.24; Ir 0.00 3.06 -1.24; Al -1.42 -1.42 -2.64; Al 1.42 1.42 -2.64; Al -1.42 1.42 -2.64; Al 1.42 -1.42 -2.64; Ir 2.98 0.00 1.79; Ir 0.00 2.98 1.79; Ir -2.98 0.00 1.79; Ir 0.00 -2.98 1.79"}}}, "notes_on_the_results": {"doubts": ["In r²SCAN, vacancies of all its elements, in the crystal's own proportions, cost only -0.02 eV each. So the real crystal is probably full of them, and the ideal one may describe it poorly."]}, "run_times": ["a perfect crystal, relaxed in r²SCAN in VASP, 4 runs (1 to 2 atoms): 28 to 86 s each on 32 vCPUs (AMD EPYC, Intel Xeon).", "a perfect crystal, relaxed in PBEsol in VASP, 3 runs (1 to 2 atoms): 27 to 42 s each on 32 vCPUs (AMD EPYC).", "a perfect crystal, relaxed in RPBE in VASP, 3 runs (1 to 2 atoms): 27 to 52 s each on 32 vCPUs (AMD EPYC).", "a perfect crystal, relaxed in r²SCAN+rVV10 in VASP, 3 runs (1 to 2 atoms): 52 to 92 s each on 32 vCPUs (AMD EPYC, Intel Xeon).", "a reference gas, relaxed in r²SCAN in VASP, with its vibrations, 3 runs (2 to 4 atoms): 197 to 542 s each on 16 vCPUs (AMD EPYC).", "a reference gas, relaxed in PBEsol in VASP, with its vibrations, 3 runs (2 to 4 atoms): 131 to 211 s each on 16 vCPUs (AMD EPYC).", "a reference gas, relaxed in RPBE in VASP, with its vibrations, 3 runs (2 to 4 atoms): 90 to 210 s each on 16 vCPUs (AMD EPYC).", "a reference gas, relaxed in r²SCAN+rVV10 in VASP, with its vibrations, 3 runs (2 to 4 atoms): 550 to 1,448 s each on 16 vCPUs (AMD EPYC).", "single points in r²SCAN and r²SCAN+rVV10 in VASP, with Bader charges by critic2, and r²SCAN's levels on the fine mesh, 9 runs (107 to 109 atoms): 1,834 to 4,015 s each on 32 vCPUs (AMD EPYC, Intel Xeon).", "a PBEsol single point in VASP, on the coarse mesh, 9 runs (107 to 109 atoms): 410 to 764 s each on 16 vCPUs (AMD EPYC, Intel Xeon).", "a RPBE single point in VASP, on the coarse mesh, 9 runs (107 to 109 atoms): 338 to 1,097 s each on 16 vCPUs (AMD EPYC, Intel Xeon).", "a search for forms and paths with the learned potential PET-OMat-S 1.0, which only proposes structures (109 atoms): 205 s on 8 vCPUs (Intel Xeon).", "a search for forms and paths with the learned potential PET-MAD-S 1.6, which only proposes structures (109 atoms): 558 s on 8 vCPUs (AMD EPYC).", "the choice of the next runs, with any further paths from the learned potential PET-OMat-S 1.0, 4 runs: 2 to 20 s each on 4 vCPUs (AMD EPYC, Intel Xeon).", "a r²SCAN single point in VASP, to screen a proposed structure, 15 runs (107 to 109 atoms): 382 to 996 s each on 16 vCPUs (AMD EPYC, Intel Xeon).", "a r²SCAN relaxation in VASP, with the guest's force constants, 5 runs (108 to 109 atoms): 1,478 to 3,689 s each on 32 vCPUs (AMD EPYC, Intel Xeon).", "a r²SCAN search for a saddle in VASP, with the guest's force constants and a descent to its ends, 2 runs (109 atoms): 2,293 to 3,167 s each on 32 vCPUs (AMD EPYC, Intel Xeon).", "PBEsol single points in VASP, with and without spin, 4 runs (108 to 109 atoms): 1,005 to 1,664 s each on 16 vCPUs (AMD EPYC, Intel Xeon).", "a search for single sites' forms with the learned potential PET-MAD-S 1.6, which only proposes structures, 2 runs (107 atoms): 294 to 433 s each on 4 vCPUs (AMD EPYC).", "a search for single sites' forms with the learned potential PET-OMat-S 1.0, which only proposes structures, 2 runs (107 atoms): 166 to 245 s each on 4 vCPUs (AMD EPYC).", "a r²SCAN relaxation in VASP, 2 runs (107 atoms): 640 to 984 s each on 32 vCPUs (AMD EPYC).", "a search for the guest's forms at a vacancy with the learned potential PET-OMat-S 1.0, which only proposes structures, 4 runs (108 atoms): 135 to 207 s each on 8 vCPUs (AMD EPYC).", "a search for the guest's forms at a vacancy with the learned potential PET-MAD-S 1.6, which only proposes structures, 2 runs (108 atoms): 124 to 241 s each on 8 vCPUs (AMD EPYC, Intel Xeon)."]}